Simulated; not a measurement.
{"property": "migration barrier, by several methods", "host": "AlAs", "host_structure": "zinc-blende", "defect": "interstitial Ta", "charge": 2, "unpaired_electrons": 3, "definition": "The highest point of the lowest path that was found on which the guest can travel without end in at least one direction, counted from the defect's lowest form (a form is a relaxed local minimum), at a fixed charge and spin. As for diffusion in equilibrium, the path needn't pass through that form, though a guest that starts there has to get out of it first. The guest may take a host atom's site while that atom stays beside it (within 3.3 Å for the lowest form, unless the path has a lower one, and about 4.7 Å on the way, or 0.3 Å more in the larger cell). It leaves out the energy to form the defect, and any trapping at others. That path is r²SCAN's, for travel in all three dimensions. A rough first look in r²SCAN tried the charges +4, +3, +2, +1 and 0. This one was taken as the lowest of those over part of the gap. It needn't be the stable one at a given Fermi level.", "in_every_method": "The structures are r²SCAN's, in fixed supercells on the host's r²SCAN lattice, and the other methods' values are at those. A method shares the doubts of those that it builds on. There is no zero-point, thermal or spin–orbit term, and the two functionals have no added dispersion term. The number of unpaired electrons is held. A charged cell has a uniform background, and no correction, which would nearly cancel in a barrier.", "check_against_measurements": "The measured barriers were of guests and vacancies, mostly in silicon, all under 2.1 eV, and none of a halogen. RPA+ and CCSD(T) came no nearer than r²SCAN. The search can miss a lower form or path, which no later method would mend, and a measured barrier can include trapping or be along a harder direction.", "methods": [{"method": "r²SCAN", "program": "dft", "how": "Plane-wave PAW DFT, on the host's r²SCAN lattice, with the supercell fixed and all atoms free. Forms were relaxed from many starts and joined by climbing-image elastic bands, in r²SCAN at 420 eV, in 64 sites with 2×2×2 k-points. The search then went on from its low forms and hops in 216 sites with one mean-value k-point. In all it took 163 relaxations and 122 bands in r²SCAN. r²SCAN's barrier is from single points on the deciding structures, at 520 eV with 2×2×2 k-points. Those runs were made earlier, and aren't among the times below.", "known_error": "It missed 20 measured barriers in covalent semiconductors by 0.11 eV on average (at worst 0.75 too low).", "doubts": ["Some of these results are doubtful; see the notes after them."], "barrier_eV": 2.45, "notes_on_the_results": {"doubts": ["If the spin changes on the way, to 1 unpaired electrons, the barrier in r²SCAN could be as low as 2.27 eV. The crossing between the spins wasn't calculated.", "If the spin changes on the way, to 1 unpaired electrons, the barrier in HSE06 could be as low as 2.34 eV. The crossing between the spins wasn't calculated. That was in the earlier runs, in which HSE06 also relaxed the structures."]}}, {"method": "HSE06", "program": "dft", "how": "r²SCAN's value, plus the change from r²SCAN to HSE06 in self-consistent single points, in 64 sites at 520 eV with 2×2×2 k-points.", "known_error": "It missed 20 measured barriers in covalent semiconductors by 0.14 eV on average (at worst 0.76 too low).", "barrier_eV": 2.54}, {"method": "RPA+ on r²SCAN's orbitals", "program": "dft", "how": "r²SCAN's value, plus the change from r²SCAN to exact exchange with random-phase correlation and a local short-range correction, evaluated once on r²SCAN's orbitals. That is for the whole cell of 64 sites at 500 eV, without the cores' correlation, at the one k-point (½, ½, 0).", "known_error": "It missed 19 measured barriers in covalent semiconductors by 0.11 eV on average (at worst 0.78 too low). Another k-point moved its change by up to 0.24 eV in a test with a small gap, and by 0.03 or less in four others.", "barrier_eV": 2.56, "each_run_with_its_scf": ["29.8 minutes on 32 vCPUs, with 23 GiB", "16.9 minutes on 32 vCPUs, with 23 GiB"]}, {"method": "RPA+ on HSE06's orbitals", "program": "dft", "how": "HSE06's value, plus the change from HSE06 to exact exchange with random-phase correlation and a local short-range correction, evaluated once on HSE06's orbitals. That is for the whole cell of 64 sites at 500 eV, without the cores' correlation, at the one k-point (½, ½, 0).", "known_error": "It missed 20 measured barriers in covalent semiconductors by 0.11 eV on average (at worst 0.77 too low). Other k-points moved its change by up to 0.05 eV in five hops in Si and Ge.", "barrier_eV": 2.55, "each_run_with_its_scf": ["58.0 minutes on 32 vCPUs, with 36 GiB", "62.0 minutes on 32 vCPUs, with 36 GiB"]}, {"method": "CCSD(T) embedded in RPA+", "program": "dft", "how": "The value in RPA+ on HSE06's orbitals, plus the change when coupled cluster with singles, doubles and perturbative triples replaces it for a region around the defect, in the same cell and at the same k-point. It keeps about 8 to 11 virtual natural orbitals for each occupied one, with an MP2 correction for more. The rest of the crystal stays in RPA+.", "known_error": "It missed 20 measured barriers in covalent semiconductors by 0.11 eV on average (at worst 0.73 too low). A larger region or more virtual orbitals moved it by up to 0.03 eV in five simple closed-shell hops.", "why_null": "It wasn't run, since a region of whole shells, with all the nearest neighbours of the atoms that change, would have over about 33 occupied orbitals, the limit that was set for these machines' memory.", "barrier_eV": null}], "structures": {"about": "r²SCAN's places in the smaller cell, in Å, of the atoms near the change, at the minimum and then at the saddle, where like atoms are paired by nearness. The saddle needn't lie beside the minimum, so the arrows needn't show a single hop, and an atom's periodic image may be nearer to the guest than the place that is shown.", "unit_cell_ang": [[5.678, 0.0, 0.0], [0.0, 5.678, 0.0], [0.0, 0.0, 5.678]], "supercell_ang": [[0.0, -11.356, 0.0], [-11.356, 0.0, 0.0], [0.0, 0.0, -11.356]], "atoms": ["Ta 0.00 0.00 0.00 → -0.56 -0.59 0.64", "As 0.00 0.00 2.82 → -0.01 0.05 2.96", "As -2.82 0.00 0.00 → -2.93 0.08 0.00", "As 0.00 -2.82 0.00 → 0.06 -3.01 -0.05", "Al 1.55 -1.54 1.54 → 1.75 -1.66 1.39", "Al -1.55 -1.55 -1.55 → -1.44 -1.55 -1.70", "Al -1.54 1.55 1.54 → -1.53 1.78 1.44", "Al 1.54 1.54 -1.55 → 1.34 1.38 -1.37", "As 0.00 2.82 0.00 → 0.01 2.95 -0.02", "As 2.82 0.00 0.00 → 2.86 0.00 0.00", "As 0.00 0.00 -2.83 → 0.00 0.00 -2.90"]}, "run_times": ["r²SCAN single point, in the DFT code, 2 runs (65 atoms): 41 to 44 s each on 16 vCPUs (AMD EPYC).", "HSE06 single point, in the DFT code, 2 runs (65 atoms): 225 to 349 s each on 16 vCPUs (AMD EPYC).", "RPA+ single point on r²SCAN's orbitals, in the DFT code, 2 runs (65 atoms): 1,014 to 1,789 s each on 32 vCPUs (AMD EPYC, Intel Xeon).", "RPA+ single point on HSE06's orbitals, in the DFT code, 2 runs (65 atoms): 3,479 to 3,720 s each on 32 vCPUs (Intel Xeon)."]}